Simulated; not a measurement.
{"material": "P4mm PbTiO₃(100) on P6₃/mmc YSF(10-10)", "family": "junctions of semiconductors and insulators", "design": {"substrate": "YSF", "film": "PbTiO3", "fit": 1}, "method": "One abrupt interface between two stoichiometric slabs in vacuum, at 0 K, with the film strained to the substrate. Indices are on the axes of each space group's standard setting. Each crystal was relaxed beforehand in r²SCAN+rVV10 in VASP. The learned potential PET-MAD ranked its faces and endings, and with D3 chose the arrangement, and but for magnetic metals and some other magnets set the film's thinning and inner displacements and each slab's far face, which DFT holds as they are. r²SCAN+rVV10 in our DFT code (PAW, 480 eV, dipole correction) relaxed up to 6 Å on each side of the interface, and the same atoms of each slab alone, for up to three pairs of endings. The values are those of the pair with the highest work of separation less the cost of its two cuts, which is the potential's less what the bare slabs gain in DFT. Band edges are those of the unstrained bulk crystals in HSE06, plus any spin–orbit shift from r²SCAN in VASP, lined up by the atoms' potentials in each slab's middle, and followed to the interface along any field there.", "check_against_measurements": {"summary": "The valence offsets were compared with published measurements on 103 pairs, whatever face was measured, and the conduction offsets on 40, many of them derived from measured gaps. They were 0.91 and 0.93 eV off (root mean square). Half of the valence offsets were within 0.38 eV, but 19 missed by over 1 eV, and the worst by 3.9 eV. Sorted afterwards, those with a face that is said to be made neutral by a partly filled plane, or with a warning of a field, did no better than predicting no change, and those with a gap of over 6 eV were about 1.2 eV off. The work and the dipole are unchecked. About a fifth of the library was added after this comparison: most of its magnets, ordered alloys and semimetals, every crystal of over 24 atoms, and those with Pr, Nd or a noble gas.", "properties": {"valence offset": {"bar": "missed, with a mean error in a change of 0.92 eV, against a bar of 0.35 and 1.76 for predicting no change", "least_change_taken_as_resolved": "0.95 eV"}, "conduction offset": {"bar": "missed, with a mean error in a change of 0.70 eV, against a bar of 0.35 and 1.42 for predicting no change", "least_change_taken_as_resolved": "0.95 eV"}}}, "warnings": ["Nothing tests how far the two crystals would react in time, or whether this interface could be grown. Other faces, endings or oxygen contents can give very different values."], "substrate": {"formula": "YSF", "space_group": "P6_3/mmc", "lattice_lengths_A": [4.027, 4.027, 16.708], "face": "(10-10)", "cells_in_the_ending": 1, "outer_planes_before_relaxing": "F, YS₂ at 1.2 Å, Y₂F₂ at 2.3 Å", "on_the_relaxed_bare_face": "each element's outermost atom lies at a depth of 0.0 Å for F, 0.6 Å for S and 0.9 Å for Y", "hse06_gap_eV": 3.53, "r2scan_rvv10_gap_without_spin_orbit_coupling_eV": 2.94, "spin_orbit_coupling_included": true, "bare_ionisation_energy_eV": 6.98, "bare_electron_affinity_eV": 3.44}, "film": {"formula": "PbTiO3", "space_group": "P4mm", "lattice_lengths_A": [3.895, 3.895, 4.133], "face": "(100)", "cells_in_the_ending": 1, "outer_planes_before_relaxing": "TiO₂, PbO at 1.9 Å", "on_the_relaxed_bare_face": "each element's outermost atom lies at a depth of 0.0 Å for O, 0.2 Å for Ti and 1.6 Å for Pb", "note": "The lattice lengths are the unstrained crystal's, and the bare levels the strained film's.", "hse06_gap_eV": 2.86, "r2scan_rvv10_gap_without_spin_orbit_coupling_eV": 2.0, "spin_orbit_coupling_included": true, "bare_ionisation_energy_eV": 6.14, "bare_electron_affinity_eV": 3.28}, "fit": "4 cells of PbTiO₃(100) on 1 of YSF(10-10), with [010] along [1-210], in 67.3 Å² and 172 atoms; the film is strained by +3.4% and +1.1% in the plane and −1.3% along its normal", "values": {"valence_offset_eV": 0.87, "conduction_offset_eV": 0.19, "work_of_separation_J_per_m2": 0.66, "shortest_distance_across_A": 2.19, "interface_dipole_eV": 0.03, "alignment": "staggered (type II), with the lower conduction edge in YSF and the higher valence edge in PbTiO₃"}, "standard_errors": {}, "definitions": {"valence_offset_eV": "The film's valence edge less the substrate's.", "conduction_offset_eV": "The film's conduction edge less the substrate's.", "work_of_separation_J_per_m2": "The energy to part the interface into two relaxed slabs, with the film still strained.", "shortest_distance_across_A": "The shortest distance between an atom of the substrate and one of the film.", "interface_dipole_eV": "How far joining raises the film's levels against the substrate's, from where a common vacuum level puts them."}, "search": ["the learned potential PET-MAD, with D3's dispersion, relaxed 32 placings of 2 pairs of endings, and has a work of separation of 0.69 J/m² for this one", "YSF ends, before relaxing and in one cell of its face, in F, YS₂ at 1.2 Å, Y₂F₂ at 2.3 Å", "PbTiO₃ ends, before relaxing and in one cell of its face, in TiO₂, PbO at 1.9 Å"], "other_endings": ["in the same DFT with PbTiO₃ ending in PbO, TiO₂ at 1.9 Å, which ranks 0.25 J/m² behind: valence offset +1.01 eV, conduction offset +0.33 eV, dipole −0.76 eV and work of separation 0.43 J/m², with a bare ionisation energy of 5.21 eV for PbTiO₃ and O–Y nearest across (its joined cell's furthest atom, of F, moved 1.10 Å)"], "bonding": "shortest distance across 2.19 Å (O–Y, the film's atom first); contacts within 1.17 times their covalent radii and 0.7 Å of both atoms' shortest: O–Y 1.5 per nm² at 2.19 Å, Ti–S 3.0 per nm² at 2.54–2.60 Å", "structure": {"cell_A": [[4.027, 0.0, 0.0], [0.0, 16.708, 0.0], [0.0, 0.0, 53.76]], "symbols": "F Y S S Y Y F F Y S S F Y S S F Y Y F F Y S S F Y S S F Y Y F F Y S S F Y S S F Y Y F F Y S S F Y S S F Y Y F F Y S S F Y S S F Y Y F F Y S S F Pb O Ti O O Pb O Ti O O Pb O Ti O O Pb O Ti O O Pb O Ti O O Pb O Ti O O Pb O Ti O O Pb O Ti O O Pb O Ti O O Pb O Ti O O Pb O Ti O O Pb O Ti O O Pb O Ti O O Pb O Ti O O Pb O Ti O O Pb O Ti O O Pb O Ti O O Pb O Ti O O Pb O Ti O O Pb O Ti O O", "substrate_atoms": 72, "positions_from_the_learned_potential_A": [[2.01, 4.37, 6.69], [4.02, 4.14, 7.6], [0.0, 1.47, 7.24], [0.0, 6.97, 7.55], [2.01, 0.69, 8.77], [2.02, 8.2, 8.75], [2.01, 12.56, 8.8], [2.02, 3.25, 8.95], [4.03, 12.71, 9.93], [0.0, 15.52, 9.67], [0.0, 9.87, 9.77], [0.0, 4.55, 9.76], [2.01, 4.19, 11.05], [2.01, 1.5, 11.32], [2.01, 6.93, 11.09], [2.02, 13.08, 11.14], [0.0, 16.64, 12.18], [0.0, 8.44, 12.16], [0.0, 12.2, 12.14], [4.03, 4.12, 12.12], [2.01, 12.53, 13.36], [2.01, 15.27, 13.36], [2.01, 9.8, 13.36], [2.01, 4.18, 13.36], [0.0, 4.18, 14.52], [0.0, 1.44, 14.52], [0.0, 6.91, 14.52], [0.0, 12.53, 14.52], [2.01, 0.0, 15.68], [2.01, 8.35, 15.68], [2.01, 12.53, 15.68], [2.01, 4.18, 15.68], [4.03, 12.53, 16.85], [4.03, 15.27, 16.85], [4.03, 9.8, 16.85], [4.03, 4.18, 16.85], [2.01, 4.18, 18.01], [2.01, 1.44, 18.01], [2.01, 6.91, 18.01], [2.01, 12.53, 18.01], [0.0, 0.0, 19.17], [0.0, 8.35, 19.17], [0.0, 12.53, 19.17], [0.0, 4.18, 19.17], [2.01, 12.53, 20.33], [2.01, 15.27, 20.33], [2.01, 9.8, 20.33], [2.01, 4.18, 20.33], [0.0, 4.18, 21.49], [0.0, 1.44, 21.49], [0.0, 6.91, 21.49], [0.0, 12.53, 21.49], [2.02, 0.07, 22.68], [2.02, 8.3, 22.62], [2.0, 12.55, 22.73], [2.01, 3.86, 22.73], [4.01, 12.57, 23.81], [0.0, 15.36, 23.89], [0.01, 9.87, 23.44], [4.02, 4.77, 23.71], [2.01, 4.42, 24.93], [2.05, 1.59, 25.08], [2.0, 7.22, 25.16], [1.93, 12.94, 25.09], [0.04, 0.06, 26.16], [3.99, 9.05, 25.95], [3.87, 11.44, 25.81], [0.0, 4.25, 26.05], [2.24, 12.53, 27.31], [2.07, 15.43, 27.31], [1.97, 9.82, 27.5], [0.21, 13.17, 27.64], [0.11, 5.05, 47.05], [2.1, 2.2, 47.07], [2.11, 2.61, 45.25], [2.09, 4.38, 45.23], [0.08, 2.26, 45.22], [0.09, 4.89, 43.26], [2.1, 2.22, 43.28], [2.1, 2.61, 41.38], [2.1, 4.35, 41.38], [0.09, 2.27, 41.38], [0.08, 4.9, 39.46], [2.1, 2.23, 39.46], [2.1, 2.61, 37.54], [2.1, 4.35, 37.54], [0.09, 2.27, 37.54], [0.08, 4.9, 35.62], [2.1, 2.23, 35.62], [2.16, 2.67, 33.75], [2.13, 4.4, 33.79], [0.09, 2.29, 33.74], [0.12, 4.73, 31.5], [2.08, 2.4, 31.83], [2.26, 2.62, 30.02], [2.12, 4.44, 29.88], [0.04, 2.47, 29.84], [0.11, 0.87, 47.05], [2.1, 14.73, 47.07], [2.11, 15.14, 45.25], [2.09, 0.2, 45.23], [0.08, 14.79, 45.22], [0.09, 0.71, 43.26], [2.1, 14.75, 43.28], [2.1, 15.14, 41.38], [2.1, 0.17, 41.38], [0.09, 14.8, 41.38], [0.08, 0.72, 39.46], [2.1, 14.76, 39.46], [2.1, 15.14, 37.54], [2.1, 0.17, 37.54], [0.09, 14.8, 37.54], [0.08, 0.72, 35.62], [2.1, 14.76, 35.62], [2.2, 15.02, 33.59], [2.07, 0.13, 33.57], [0.01, 14.83, 33.63], [0.22, 0.61, 31.92], [2.03, 14.8, 31.6], [2.18, 15.51, 29.81], [2.08, 0.54, 29.9], [4.02, 15.12, 29.81], [0.11, 13.41, 47.05], [2.1, 10.56, 47.07], [2.11, 10.97, 45.25], [2.09, 12.74, 45.23], [0.08, 10.61, 45.22], [0.09, 13.25, 43.26], [2.1, 10.57, 43.28], [2.1, 10.96, 41.38], [2.1, 12.71, 41.38], [0.09, 10.62, 41.38], [0.08, 13.25, 39.46], [2.1, 10.58, 39.46], [2.1, 10.96, 37.54], [2.1, 12.71, 37.54], [0.09, 10.62, 37.54], [0.08, 13.25, 35.62], [2.1, 10.58, 35.62], [2.0, 11.04, 33.71], [2.05, 12.8, 33.68], [0.1, 10.68, 33.76], [0.01, 13.17, 31.17], [2.14, 10.61, 31.85], [1.91, 10.54, 29.98], [2.14, 12.35, 29.53], [0.13, 10.47, 30.02], [0.11, 9.23, 47.05], [2.1, 6.38, 47.07], [2.11, 6.79, 45.25], [2.09, 8.56, 45.23], [0.08, 6.43, 45.22], [0.09, 9.07, 43.26], [2.1, 6.4, 43.28], [2.1, 6.79, 41.38], [2.1, 8.53, 41.38], [0.09, 6.45, 41.38], [0.08, 9.07, 39.46], [2.1, 6.4, 39.46], [2.1, 6.79, 37.54], [2.1, 8.53, 37.54], [0.09, 6.45, 37.54], [0.08, 9.07, 35.62], [2.1, 6.4, 35.62], [2.0, 6.74, 33.74], [2.1, 8.5, 33.71], [0.13, 6.46, 33.75], [3.97, 8.91, 31.91], [2.15, 6.36, 31.82], [2.04, 6.71, 30.05], [2.15, 8.48, 30.11], [0.17, 6.5, 29.85]], "relaxed_positions_A": [[2.01, 4.37, 6.69], [4.02, 4.14, 7.6], [0.0, 1.47, 7.24], [0.0, 6.97, 7.55], [2.01, 0.69, 8.77], [2.02, 8.2, 8.75], [2.01, 12.56, 8.8], [2.02, 3.25, 8.95], [4.03, 12.71, 9.93], [0.0, 15.52, 9.67], [0.0, 9.87, 9.77], [0.0, 4.55, 9.76], [2.01, 4.19, 11.05], [2.01, 1.5, 11.32], [2.01, 6.93, 11.09], [2.02, 13.08, 11.14], [0.0, 16.64, 12.18], [0.0, 8.44, 12.16], [0.0, 12.2, 12.14], [4.03, 4.12, 12.12], [2.01, 12.53, 13.36], [2.01, 15.27, 13.36], [2.01, 9.8, 13.36], [2.01, 4.18, 13.36], [0.0, 4.18, 14.52], [0.0, 1.44, 14.52], [0.0, 6.91, 14.52], [0.0, 12.53, 14.52], [2.01, 0.0, 15.68], [2.01, 8.35, 15.68], [2.01, 12.53, 15.68], [2.01, 4.18, 15.68], [4.03, 12.53, 16.85], [4.03, 15.27, 16.85], [4.03, 9.8, 16.85], [4.03, 4.18, 16.85], [2.01, 4.18, 18.01], [2.01, 1.44, 18.01], [2.01, 6.91, 18.01], [2.01, 12.53, 18.01], [0.0, 0.0, 19.17], [0.0, 8.35, 19.17], [0.0, 12.53, 19.17], [0.0, 4.18, 19.17], [2.01, 12.53, 20.33], [2.01, 15.27, 20.33], [2.01, 9.8, 20.33], [2.01, 4.18, 20.33], [0.0, 4.18, 21.49], [0.0, 1.44, 21.49], [0.0, 6.91, 21.49], [0.0, 12.53, 21.49], [2.02, 0.08, 22.69], [2.02, 8.3, 22.64], [2.01, 12.56, 22.72], [2.01, 3.88, 22.72], [4.01, 12.57, 23.82], [0.0, 15.35, 23.87], [0.01, 9.88, 23.41], [4.03, 4.75, 23.69], [2.01, 4.42, 24.92], [2.05, 1.59, 25.07], [2.0, 7.22, 25.14], [1.94, 12.93, 25.08], [0.05, 0.02, 26.15], [3.99, 9.09, 25.96], [3.88, 11.44, 25.79], [0.0, 4.25, 26.02], [2.22, 12.55, 27.33], [2.07, 15.46, 27.32], [1.98, 9.82, 27.5], [0.19, 13.2, 27.57], [0.1, 5.06, 47.06], [2.09, 2.21, 47.09], [2.1, 2.62, 45.27], [2.09, 4.39, 45.25], [0.08, 2.26, 45.24], [0.09, 4.9, 43.27], [2.09, 2.23, 43.3], [2.09, 2.62, 41.4], [2.09, 4.36, 41.4], [0.08, 2.28, 41.4], [0.08, 4.9, 39.48], [2.09, 2.23, 39.48], [2.09, 2.62, 37.55], [2.09, 4.36, 37.55], [0.08, 2.28, 37.55], [0.08, 4.9, 35.63], [2.09, 2.23, 35.63], [2.14, 2.67, 33.77], [2.12, 4.41, 33.8], [0.08, 2.31, 33.74], [0.11, 4.75, 31.57], [2.09, 2.41, 31.84], [2.25, 2.63, 30.04], [2.12, 4.43, 29.89], [0.04, 2.43, 29.86], [0.1, 0.88, 47.06], [2.09, 14.74, 47.09], [2.1, 15.15, 45.27], [2.09, 0.21, 45.25], [0.08, 14.79, 45.24], [0.09, 0.72, 43.27], [2.09, 14.76, 43.3], [2.09, 15.15, 41.4], [2.09, 0.18, 41.4], [0.08, 14.81, 41.4], [0.08, 0.73, 39.48], [2.09, 14.76, 39.48], [2.09, 15.15, 37.55], [2.09, 0.18, 37.55], [0.08, 14.81, 37.55], [0.08, 0.73, 35.63], [2.09, 14.76, 35.63], [2.18, 15.03, 33.65], [2.07, 0.13, 33.59], [0.01, 14.82, 33.63], [0.19, 0.65, 31.89], [2.01, 14.75, 31.63], [2.18, 15.47, 29.86], [2.08, 0.49, 29.98], [4.01, 15.1, 29.84], [0.1, 13.41, 47.06], [2.09, 10.56, 47.09], [2.1, 10.97, 45.27], [2.09, 12.74, 45.25], [0.08, 10.62, 45.24], [0.09, 13.25, 43.27], [2.09, 10.58, 43.3], [2.09, 10.97, 41.4], [2.09, 12.71, 41.4], [0.08, 10.63, 41.4], [0.08, 13.26, 39.48], [2.09, 10.59, 39.48], [2.09, 10.97, 37.55], [2.09, 12.71, 37.55], [0.08, 10.63, 37.55], [0.08, 13.26, 35.63], [2.09, 10.59, 35.63], [2.01, 11.04, 33.73], [2.04, 12.79, 33.7], [0.09, 10.68, 33.76], [0.02, 13.2, 31.31], [2.14, 10.62, 31.85], [1.91, 10.56, 29.99], [2.13, 12.36, 29.51], [0.13, 10.48, 30.02], [0.1, 9.23, 47.06], [2.09, 6.39, 47.09], [2.1, 6.8, 45.27], [2.09, 8.56, 45.25], [0.08, 6.44, 45.24], [0.09, 9.07, 43.27], [2.09, 6.4, 43.3], [2.09, 6.79, 41.4], [2.09, 8.53, 41.4], [0.08, 6.45, 41.4], [0.08, 9.08, 39.48], [2.09, 6.41, 39.48], [2.09, 6.79, 37.55], [2.09, 8.53, 37.55], [0.08, 6.45, 37.55], [0.08, 9.08, 35.63], [2.09, 6.41, 35.63], [2.01, 6.74, 33.76], [2.1, 8.51, 33.71], [0.12, 6.47, 33.74], [3.98, 8.91, 31.91], [2.14, 6.35, 31.83], [2.02, 6.7, 30.06], [2.14, 8.47, 30.12], [0.17, 6.48, 29.87]], "largest_force_eV_per_A": 0.029}, "run_times": ["structure search with the learned potential PET-MAD and D3 (172 atoms): 495 s on 16 vCPUs (AMD EPYC).", "r²SCAN+rVV10 potentials and edges of a bulk crystal in our DFT code, 2 runs (5 to 12 atoms): 4 to 7 s each on 16 vCPUs (AMD EPYC).", "HSE06 band edges of a bulk crystal in our DFT code, 2 runs (5 to 12 atoms): 9 to 10 s each on 16 vCPUs (AMD EPYC).", "r²SCAN+rVV10 relaxation of a slab in our DFT code, 5 runs (72 to 172 atoms): 71 to 967 s each on 16 vCPUs (Intel Xeon).", "r²SCAN+rVV10 single point of a slab in our DFT code, 5 runs (72 to 172 atoms): 66 to 430 s each on 16 vCPUs (Intel Xeon)."]}